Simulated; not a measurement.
{"material": "Pna2₁ MgGeN₂(100) on F-43m LiZnN(100)", "family": "junctions of semiconductors and insulators", "design": {"substrate": "LiZnN", "film": "MgGeN2", "fit": 1}, "method": "One abrupt interface between two stoichiometric slabs in vacuum, at 0 K, with the film strained to the substrate. Indices are on the axes of each space group's standard setting. Each crystal was relaxed beforehand in r²SCAN+rVV10 in VASP. The learned potential PET-MAD ranked its faces and endings, and with D3 chose the arrangement, and but for magnetic metals and some other magnets set the film's thinning and inner displacements and each slab's far face, which DFT holds as they are. r²SCAN+rVV10 in our DFT code (PAW, 480 eV, dipole correction) relaxed up to 6 Å on each side of the interface, and the same atoms of each slab alone, for up to three pairs of endings. The values are those of the pair with the highest work of separation less the cost of its two cuts, which is the potential's less what the bare slabs gain in DFT. Band edges are those of the unstrained bulk crystals in HSE06, plus any spin–orbit shift from r²SCAN in VASP, lined up by the atoms' potentials in each slab's middle, and followed to the interface along any field there.", "check_against_measurements": {"summary": "The valence offsets were compared with published measurements on 103 pairs, whatever face was measured, and the conduction offsets on 40, many of them derived from measured gaps. They were 0.91 and 0.93 eV off (root mean square). Half of the valence offsets were within 0.38 eV, but 19 missed by over 1 eV, and the worst by 3.9 eV. Sorted afterwards, those with a face that is said to be made neutral by a partly filled plane, or with a warning of a field, did no better than predicting no change, and those with a gap of over 6 eV were about 1.2 eV off. The work and the dipole are unchecked. About a fifth of the library was added after this comparison: most of its magnets, ordered alloys and semimetals, every crystal of over 24 atoms, and those with Pr, Nd or a noble gas.", "properties": {"valence offset": {"bar": "missed, with a mean error in a change of 0.92 eV, against a bar of 0.35 and 1.76 for predicting no change", "least_change_taken_as_resolved": "0.95 eV"}, "conduction offset": {"bar": "missed, with a mean error in a change of 0.70 eV, against a bar of 0.35 and 1.42 for predicting no change", "least_change_taken_as_resolved": "0.95 eV"}}}, "known_limit": "Our DFT code often warns that a k-mesh, which is shifted off Γ, lacks the crystal's symmetry. For 107 bulk crystals with that warning, the HSE06 gaps were within 0.1 eV of VASP's. Its effect on the slabs is untested.", "warnings": ["Nothing tests how far the two crystals would react in time, or whether this interface could be grown. Other faces, endings or oxygen contents can give very different values."], "caution": "Some of these results are doubtful; see the notes after them.", "substrate": {"formula": "LiZnN", "space_group": "F-43m", "lattice_lengths_A": [4.86, 4.86, 4.86], "face": "(100)", "cells_in_the_ending": 2, "outer_planes_before_relaxing": "LiZn, N₂ at 1.2 Å, Li₂Zn₂ at 2.4 Å", "on_the_relaxed_bare_face": "each element's outermost atom lies at a depth of 0.0 Å for Zn, 0.4 Å for N and 0.5 Å for Li", "hse06_gap_eV": 1.9, "r2scan_rvv10_gap_without_spin_orbit_coupling_eV": 1.03, "spin_orbit_coupling_included": true, "bare_ionisation_energy_eV": 4.58, "bare_electron_affinity_eV": 2.68}, "film": {"formula": "MgGeN2", "space_group": "Pna2_1", "lattice_lengths_A": [5.491, 6.593, 5.162], "face": "(100)", "cells_in_the_ending": 1, "outer_planes_before_relaxing": "MgGeN₂, MgGeN₂ at 1.0 Å, MgGeN₂ at 2.9 Å", "on_the_relaxed_bare_face": "each element's outermost atom lies at a depth of 0.0 Å for N, 0.1 Å for Mg and 0.5 Å for Ge", "note": "The lattice lengths are the unstrained crystal's, and the bare levels the strained film's.", "hse06_gap_eV": 4.17, "r2scan_rvv10_gap_without_spin_orbit_coupling_eV": 3.33, "spin_orbit_coupling_included": true, "bare_ionisation_energy_eV": 6.43, "bare_electron_affinity_eV": 2.26}, "fit": "2 cells of MgGeN₂(100) on 6 of LiZnN(100), with [010] along [011], in 70.9 Å² and 274 atoms; the film is strained by +4.2% and −0.1% in the plane and −1.8% along its normal", "values": {"valence_offset_eV": -1.56, "conduction_offset_eV": 0.7, "work_of_separation_J_per_m2": 1.7, "shortest_distance_across_A": 1.87, "interface_dipole_eV": 0.28, "alignment": "straddling (type I), with the lower conduction edge in LiZnN and the higher valence edge in LiZnN"}, "standard_errors": {}, "definitions": {"valence_offset_eV": "The film's valence edge less the substrate's.", "conduction_offset_eV": "The film's conduction edge less the substrate's.", "work_of_separation_J_per_m2": "The energy to part the interface into two relaxed slabs, with the film still strained.", "shortest_distance_across_A": "The shortest distance between an atom of the substrate and one of the film.", "interface_dipole_eV": "How far joining raises the film's levels against the substrate's, from where a common vacuum level puts them."}, "search": ["the learned potential PET-MAD, with D3's dispersion, relaxed 32 placings, and has a work of separation of 1.91 J/m² for this one", "LiZnN(100) is made neutral by a partly filled outer plane, and ends, before relaxing and in 2 cells of its face, in LiZn, N₂ at 1.2 Å, Li₂Zn₂ at 2.4 Å", "MgGeN₂ ends, before relaxing and in one cell of its face, in MgGeN₂, MgGeN₂ at 1.0 Å, MgGeN₂ at 2.9 Å"], "other_endings": [], "bonding": "shortest distance across 1.87 Å (Ge–N, the film's atom first); contacts within 1.17 times their covalent radii and 0.7 Å of both atoms' shortest: Ge–N 1.4 per nm² at 1.87 Å, N–Zn 2.8 per nm² at 1.90–1.96 Å, N–Li 4.2 per nm² at 2.00–2.30 Å, Mg–N 1.4 per nm² at 2.14 Å, Ge–Li 1.4 per nm² at 2.50 Å, Mg–Li 2.8 per nm² at 2.55–2.76 Å, Ge–Zn 1.4 per nm² at 2.68 Å", "structure": {"cell_A": [[-6.873, 0.0, 0.0], [0.0, -10.309, 0.0], [0.0, 0.0, 53.76]], "symbols": "Li Zn N N Li Zn Li Zn N N Li Zn Li Zn N N Li Zn Li Zn N N Li Zn Li Zn N N Li Zn Li Zn N N Li Zn Li Zn N N Li Zn Li Zn N N Li Zn Li Zn N N Li Zn Li Zn N N Li Zn Li Zn N N Li Zn Li Zn N N Li Zn Li Zn N N Li Zn Li Zn N N Li Zn Li Zn N N Li Zn Li Zn N N Li Zn Li Zn N N Li Zn Li Zn N N Li Zn Li Zn N N Li Zn Li Zn N N Li Zn Li Zn N N Li Zn Li Zn N N Li Zn Li Zn N N Li Zn Li Zn N N Li Zn Li Zn N N Li Zn Li Zn N N Li Zn Li Zn N N Li Zn N Mg Ge N N Ge Mg N N Mg Ge N N Ge Mg N N Mg Ge N N Ge Mg N N Mg Ge N N Ge Mg N N Mg Ge N N Ge Mg N N Mg Ge N N Ge Mg N N Mg Ge N N Ge Mg N N Mg Ge N N Ge Mg N N Mg Ge N N Ge Mg N N Mg Ge N N Ge Mg N N Mg Ge N N Ge Mg N N Mg Ge N N Ge Mg N N Mg Ge N N Ge Mg N N Mg Ge N N Ge Mg N", "substrate_atoms": 162, "positions_from_the_learned_potential_A": [[-2.58, -5.15, 6.77], [-6.84, -6.88, 7.04], [-1.73, -6.87, 7.64], [-5.16, -6.87, 7.8], [-6.68, -6.87, 9.29], [-5.08, -5.15, 8.79], [-3.4, -6.87, 8.72], [-1.6, -5.15, 8.97], [-6.86, -5.15, 10.24], [-3.39, -5.15, 10.1], [-5.14, -5.15, 11.33], [-3.42, -6.87, 11.3], [-1.72, -5.16, 11.38], [-0.0, -6.87, 11.5], [-5.15, -6.87, 12.6], [-1.72, -6.87, 12.6], [-3.44, -3.44, 13.82], [-1.72, -5.15, 13.82], [-0.0, -3.44, 13.82], [-5.15, -5.15, 13.82], [-3.44, -5.15, 15.03], [0.0, -5.15, 15.03], [-1.72, -5.15, 16.24], [0.0, -3.44, 16.24], [-5.15, -5.15, 16.24], [-3.44, -3.44, 16.24], [-1.72, -3.44, 17.46], [-5.15, -3.44, 17.46], [0.0, -6.87, 18.67], [-5.15, -5.15, 18.67], [-3.44, -6.87, 18.67], [-1.72, -5.15, 18.67], [0.0, -5.15, 19.89], [-3.44, -5.15, 19.89], [-5.15, -5.15, 21.1], [-3.44, -6.87, 21.1], [-1.72, -5.15, 21.1], [0.0, -6.87, 21.1], [-5.15, -6.87, 22.32], [-1.72, -6.87, 22.32], [-3.42, -6.88, 23.5], [-1.72, -5.15, 23.47], [-0.03, -6.9, 23.46], [-5.16, -5.17, 23.62], [-3.42, -5.24, 24.65], [-0.02, -5.22, 24.64], [-1.72, -5.38, 25.72], [-6.52, -6.88, 25.79], [-4.84, -5.24, 27.72], [-3.75, -6.93, 25.9], [-1.67, -6.83, 27.06], [-5.17, -7.09, 27.26], [-3.08, -7.79, 28.18], [-2.12, -5.19, 27.96], [-2.58, -1.72, 6.77], [-6.84, -3.44, 7.04], [-1.73, -3.43, 7.64], [-5.16, -3.44, 7.8], [-6.68, -3.44, 9.29], [-5.08, -1.72, 8.79], [-3.4, -3.44, 8.72], [-1.6, -1.72, 8.97], [-6.86, -1.72, 10.24], [-3.39, -1.72, 10.1], [-5.14, -1.72, 11.33], [-3.42, -3.44, 11.3], [-1.72, -1.72, 11.38], [-0.0, -3.44, 11.5], [-5.15, -3.44, 12.6], [-1.72, -3.44, 12.6], [-3.44, -0.0, 13.82], [-1.72, -1.72, 13.82], [-0.0, -0.0, 13.82], [-5.15, -1.72, 13.82], [-3.44, -1.72, 15.03], [0.0, -1.72, 15.03], [-1.72, -1.72, 16.24], [0.0, -0.0, 16.24], [-5.15, -1.72, 16.24], [-3.44, -0.0, 16.24], [-1.72, -0.0, 17.46], [-5.15, -0.0, 17.46], [0.0, -3.44, 18.67], [-5.15, -1.72, 18.67], [-3.44, -3.44, 18.67], [-1.72, -1.72, 18.67], [0.0, -1.72, 19.89], [-3.44, -1.72, 19.89], [-5.15, -1.72, 21.1], [-3.44, -3.44, 21.1], [-1.72, -1.72, 21.1], [0.0, -3.44, 21.1], [-5.15, -3.44, 22.32], [-1.72, -3.44, 22.32], [-3.44, -3.44, 23.53], [-1.71, -1.69, 23.55], [-6.86, -3.42, 23.65], [-5.17, -1.7, 23.53], [-3.44, -1.67, 24.81], [-6.87, -1.61, 24.67], [-1.55, -2.04, 25.91], [-6.76, -3.94, 26.22], [-5.26, -1.87, 25.94], [-3.54, -3.65, 25.93], [-1.76, -3.58, 26.97], [-5.12, -3.4, 27.17], [-3.28, -2.71, 28.18], [-6.26, -2.11, 28.17], [-2.58, -8.59, 6.77], [-6.84, -0.0, 7.04], [-1.73, -10.31, 7.64], [-5.16, -10.31, 7.8], [-6.68, -10.31, 9.29], [-5.08, -8.59, 8.79], [-3.4, -10.31, 8.72], [-1.6, -8.59, 8.97], [-6.86, -8.59, 10.24], [-3.39, -8.59, 10.1], [-5.14, -8.59, 11.33], [-3.42, -0.0, 11.3], [-1.72, -8.59, 11.38], [-0.0, -0.0, 11.5], [-5.15, 0.0, 12.6], [-1.72, 0.0, 12.6], [-3.44, -6.87, 13.82], [-1.72, -8.59, 13.82], [-0.0, -6.87, 13.82], [-5.15, -8.59, 13.82], [-3.44, -8.59, 15.03], [0.0, -8.59, 15.03], [-1.72, -8.59, 16.24], [-6.87, -6.87, 16.24], [-5.15, -8.59, 16.24], [-3.44, -6.87, 16.24], [-1.72, -6.87, 17.46], [-5.15, -6.87, 17.46], [0.0, 0.0, 18.67], [-5.15, -8.59, 18.67], [-3.44, 0.0, 18.67], [-1.72, -8.59, 18.67], [0.0, -8.59, 19.89], [-3.44, -8.59, 19.89], [-5.15, -8.59, 21.1], [-3.44, 0.0, 21.1], [-1.72, -8.59, 21.1], [0.0, 0.0, 21.1], [-5.15, 0.0, 22.32], [-1.72, 0.0, 22.32], [-3.44, -0.01, 23.56], [-1.74, -8.62, 23.54], [-0.0, -10.29, 23.47], [-5.14, -8.62, 23.67], [-3.39, -8.66, 24.77], [-0.05, -8.6, 24.68], [-1.71, -8.38, 25.99], [-6.78, -10.21, 25.85], [-5.09, -9.12, 27.56], [-3.4, -0.02, 26.05], [-6.55, -0.22, 27.7], [-3.28, -9.96, 27.96], [-1.54, -0.41, 28.19], [-0.09, -7.3, 28.16], [-4.8, -0.06, 46.99], [-4.9, -2.07, 46.9], [-1.53, -2.01, 46.51], [-1.62, -0.26, 46.68], [-3.08, -2.86, 46.21], [-3.3, -4.75, 46.16], [-6.57, -4.74, 46.15], [-6.77, -2.64, 46.02], [-3.33, -0.04, 44.3], [-3.22, -2.16, 44.17], [-6.61, -2.1, 44.17], [-6.49, -0.25, 44.1], [-5.06, -2.84, 43.51], [-4.9, -4.71, 43.42], [-1.48, -4.74, 43.4], [-1.33, -2.62, 43.32], [-4.77, -0.04, 41.63], [-4.92, -2.16, 41.55], [-1.47, -2.11, 41.51], [-1.63, -0.26, 41.41], [-3.06, -2.82, 40.82], [-3.2, -4.69, 40.72], [-6.63, -4.74, 40.69], [-6.77, -2.63, 40.61], [-3.34, -0.05, 38.93], [-3.19, -2.16, 38.85], [-6.64, -2.11, 38.81], [-6.5, -0.25, 38.71], [-5.07, -2.83, 38.13], [-4.91, -4.69, 38.03], [-1.49, -4.74, 37.99], [-1.33, -2.61, 37.91], [-4.77, -0.04, 36.23], [-4.92, -2.16, 36.16], [-1.47, -2.11, 36.11], [-1.63, -0.26, 36.02], [-3.06, -2.82, 35.43], [-3.2, -4.69, 35.33], [-6.63, -4.74, 35.29], [-6.77, -2.63, 35.22], [-3.34, -0.04, 33.52], [-3.19, -2.14, 33.46], [-6.64, -2.11, 33.43], [-6.48, -0.25, 33.3], [-5.05, -2.84, 32.79], [-4.92, -4.7, 32.68], [-1.49, -4.71, 32.68], [-1.34, -2.59, 32.56], [-4.76, -0.05, 30.78], [-4.91, -2.15, 30.82], [-1.45, -2.14, 30.72], [-1.61, -0.28, 30.48], [-3.07, -2.86, 30.18], [-3.17, -4.71, 30.04], [-6.64, -4.67, 30.17], [-6.74, -2.68, 29.96], [-4.8, -5.22, 46.99], [-4.9, -7.22, 46.9], [-1.53, -7.16, 46.51], [-1.62, -5.41, 46.68], [-3.08, -8.01, 46.21], [-3.3, -9.9, 46.16], [-6.57, -9.9, 46.15], [-6.77, -7.79, 46.02], [-3.33, -5.19, 44.3], [-3.22, -7.32, 44.17], [-6.61, -7.25, 44.17], [-6.49, -5.41, 44.1], [-5.06, -8.0, 43.51], [-4.9, -9.86, 43.42], [-1.48, -9.9, 43.4], [-1.33, -7.78, 43.32], [-4.77, -5.19, 41.63], [-4.92, -7.31, 41.55], [-1.47, -7.27, 41.51], [-1.63, -5.41, 41.41], [-3.06, -7.98, 40.82], [-3.2, -9.84, 40.72], [-6.63, -9.89, 40.69], [-6.77, -7.78, 40.61], [-3.34, -5.2, 38.93], [-3.19, -7.31, 38.85], [-6.64, -7.27, 38.81], [-6.5, -5.4, 38.71], [-5.07, -7.99, 38.13], [-4.91, -9.85, 38.03], [-1.49, -9.89, 37.99], [-1.33, -7.77, 37.91], [-4.77, -5.19, 36.23], [-4.92, -7.31, 36.16], [-1.47, -7.27, 36.11], [-1.63, -5.41, 36.02], [-3.06, -7.98, 35.43], [-3.2, -9.84, 35.33], [-6.63, -9.89, 35.29], [-6.77, -7.78, 35.22], [-3.35, -5.22, 33.55], [-3.2, -7.34, 33.45], [-6.64, -7.29, 33.42], [-6.49, -5.42, 33.34], [-5.06, -7.99, 32.74], [-4.91, -9.84, 32.6], [-1.48, -9.92, 32.52], [-1.34, -7.81, 32.59], [-4.77, -5.24, 30.87], [-4.93, -7.34, 30.74], [-1.47, -7.33, 30.79], [-1.58, -5.44, 30.74], [-3.06, -8.0, 30.17], [-3.21, -9.82, 29.83], [-6.58, -9.9, 29.77], [-6.78, -7.82, 29.96]], "relaxed_positions_A": [[-2.58, -5.15, 6.77], [-6.84, -6.88, 7.04], [-1.73, -6.87, 7.64], [-5.16, -6.87, 7.8], [-6.68, -6.87, 9.29], [-5.08, -5.15, 8.79], [-3.4, -6.87, 8.72], [-1.6, -5.15, 8.97], [-6.86, -5.15, 10.24], [-3.39, -5.15, 10.1], [-5.14, -5.15, 11.33], [-3.42, -6.87, 11.3], [-1.72, -5.16, 11.38], [-0.0, -6.87, 11.5], [-5.15, -6.87, 12.6], [-1.72, -6.87, 12.6], [-3.44, -3.44, 13.82], [-1.72, -5.15, 13.82], [0.0, -3.44, 13.82], [-5.15, -5.15, 13.82], [-3.44, -5.15, 15.03], [0.0, -5.15, 15.03], [-1.72, -5.15, 16.24], [0.0, -3.44, 16.24], [-5.15, -5.15, 16.24], [-3.44, -3.44, 16.24], [-1.72, -3.44, 17.46], [-5.15, -3.44, 17.46], [0.0, -6.87, 18.67], [-5.15, -5.15, 18.67], [-3.44, -6.87, 18.67], [-1.72, -5.15, 18.67], [0.0, -5.15, 19.89], [-3.44, -5.15, 19.89], [-5.15, -5.15, 21.1], [-3.44, -6.87, 21.1], [-1.72, -5.15, 21.1], [0.0, -6.87, 21.1], [-5.15, -6.87, 22.32], [-1.72, -6.87, 22.32], [-3.41, -6.87, 23.48], [-1.72, -5.14, 23.45], [-0.03, -6.9, 23.45], [-5.15, -5.17, 23.61], [-3.42, -5.23, 24.67], [-0.03, -5.21, 24.67], [-1.73, -5.41, 25.71], [-6.45, -6.87, 25.76], [-4.87, -5.25, 27.56], [-3.76, -6.93, 25.86], [-1.7, -6.82, 27.16], [-5.15, -7.12, 27.26], [-3.15, -7.79, 28.19], [-1.92, -5.14, 27.95], [-2.58, -1.72, 6.77], [-6.84, -3.44, 7.04], [-1.73, -3.43, 7.64], [-5.16, -3.44, 7.8], [-6.68, -3.44, 9.29], [-5.08, -1.72, 8.79], [-3.4, -3.44, 8.72], [-1.6, -1.72, 8.97], [-6.86, -1.72, 10.24], [-3.39, -1.72, 10.1], [-5.14, -1.72, 11.33], [-3.42, -3.44, 11.3], [-1.72, -1.72, 11.38], [-0.0, -3.44, 11.5], [-5.15, -3.44, 12.6], [-1.72, -3.44, 12.6], [-3.44, 0.0, 13.82], [-1.72, -1.72, 13.82], [0.0, 0.0, 13.82], [-5.15, -1.72, 13.82], [-3.44, -1.72, 15.03], [0.0, -1.72, 15.03], [-1.72, -1.72, 16.24], [0.0, 0.0, 16.24], [-5.15, -1.72, 16.24], [-3.44, 0.0, 16.24], [-1.72, 0.0, 17.46], [-5.15, 0.0, 17.46], [0.0, -3.44, 18.67], [-5.15, -1.72, 18.67], [-3.44, -3.44, 18.67], [-1.72, -1.72, 18.67], [0.0, -1.72, 19.89], [-3.44, -1.72, 19.89], [-5.15, -1.72, 21.1], [-3.44, -3.44, 21.1], [-1.72, -1.72, 21.1], [0.0, -3.44, 21.1], [-5.15, -3.44, 22.32], [-1.72, -3.44, 22.32], [-3.44, -3.43, 23.52], [-1.7, -1.69, 23.54], [-6.87, -3.42, 23.62], [-5.17, -1.7, 23.53], [-3.43, -1.68, 24.83], [-6.86, -1.66, 24.72], [-1.58, -1.99, 25.93], [-6.75, -3.85, 26.16], [-5.22, -1.83, 25.96], [-3.54, -3.62, 25.92], [-1.78, -3.51, 27.06], [-5.12, -3.38, 27.21], [-3.35, -2.6, 28.17], [-6.29, -2.09, 28.18], [-2.58, -8.59, 6.77], [-6.84, -0.0, 7.04], [-1.73, -10.31, 7.64], [-5.16, -10.31, 7.8], [-6.68, -10.31, 9.29], [-5.08, -8.59, 8.79], [-3.4, -10.31, 8.72], [-1.6, -8.59, 8.97], [-6.86, -8.59, 10.24], [-3.39, -8.59, 10.1], [-5.14, -8.59, 11.33], [-3.42, -0.0, 11.3], [-1.72, -8.59, 11.38], [-0.0, -0.0, 11.5], [-5.15, 0.0, 12.6], [-1.72, 0.0, 12.6], [-3.44, -6.87, 13.82], [-1.72, -8.59, 13.82], [0.0, -6.87, 13.82], [-5.15, -8.59, 13.82], [-3.44, -8.59, 15.03], [0.0, -8.59, 15.03], [-1.72, -8.59, 16.24], [-6.87, -6.87, 16.24], [-5.15, -8.59, 16.24], [-3.44, -6.87, 16.24], [-1.72, -6.87, 17.46], [-5.15, -6.87, 17.46], [0.0, 0.0, 18.67], [-5.15, -8.59, 18.67], [-3.44, 0.0, 18.67], [-1.72, -8.59, 18.67], [0.0, -8.59, 19.89], [-3.44, -8.59, 19.89], [-5.15, -8.59, 21.1], [-3.44, 0.0, 21.1], [-1.72, -8.59, 21.1], [0.0, 0.0, 21.1], [-5.15, 0.0, 22.32], [-1.72, 0.0, 22.32], [-3.44, -0.01, 23.56], [-1.73, -8.61, 23.53], [0.0, -10.29, 23.48], [-5.13, -8.61, 23.65], [-3.38, -8.65, 24.78], [-0.05, -8.59, 24.7], [-1.69, -8.35, 26.01], [-6.79, -10.21, 25.86], [-5.09, -9.15, 27.56], [-3.4, 0.01, 26.04], [-6.58, -0.18, 27.73], [-3.3, -9.98, 27.98], [-1.55, -0.38, 28.21], [-0.05, -7.31, 28.15], [-4.81, -0.05, 47.02], [-4.91, -2.05, 46.93], [-1.54, -1.99, 46.54], [-1.62, -0.24, 46.7], [-3.09, -2.84, 46.24], [-3.31, -4.73, 46.19], [-6.58, -4.73, 46.17], [-6.78, -2.62, 46.05], [-3.34, -0.02, 44.32], [-3.23, -2.15, 44.2], [-6.62, -2.09, 44.19], [-6.5, -0.24, 44.12], [-5.07, -2.83, 43.54], [-4.91, -4.69, 43.45], [-1.49, -4.73, 43.42], [-1.34, -2.61, 43.34], [-4.77, -0.02, 41.65], [-4.93, -2.14, 41.58], [-1.48, -2.1, 41.53], [-1.64, -0.24, 41.44], [-3.07, -2.81, 40.85], [-3.21, -4.67, 40.75], [-6.64, -4.72, 40.71], [-6.78, -2.61, 40.63], [-3.35, -0.03, 38.95], [-3.2, -2.15, 38.88], [-6.65, -2.1, 38.84], [-6.5, -0.23, 38.74], [-5.07, -2.82, 38.15], [-4.92, -4.68, 38.06], [-1.5, -4.72, 38.01], [-1.34, -2.6, 37.94], [-4.77, -0.02, 36.26], [-4.93, -2.14, 36.19], [-1.48, -2.1, 36.14], [-1.64, -0.24, 36.04], [-3.07, -2.81, 35.46], [-3.21, -4.67, 35.36], [-6.64, -4.72, 35.32], [-6.78, -2.61, 35.24], [-3.35, -0.02, 33.54], [-3.2, -2.11, 33.5], [-6.65, -2.08, 33.45], [-6.5, -0.23, 33.32], [-5.06, -2.82, 32.81], [-4.93, -4.67, 32.72], [-1.49, -4.7, 32.71], [-1.36, -2.58, 32.58], [-4.78, -0.02, 30.8], [-4.95, -2.09, 30.84], [-1.43, -2.09, 30.75], [-1.61, -0.25, 30.5], [-3.09, -2.81, 30.2], [-3.17, -4.6, 30.26], [-6.61, -4.67, 30.12], [-6.74, -2.67, 30.0], [-4.81, -5.2, 47.02], [-4.91, -7.21, 46.93], [-1.54, -7.15, 46.54], [-1.62, -5.4, 46.7], [-3.09, -8.0, 46.24], [-3.31, -9.89, 46.19], [-6.58, -9.88, 46.17], [-6.78, -7.78, 46.05], [-3.34, -5.18, 44.32], [-3.23, -7.3, 44.2], [-6.62, -7.24, 44.19], [-6.5, -5.39, 44.12], [-5.07, -7.98, 43.54], [-4.91, -9.85, 43.45], [-1.49, -9.88, 43.42], [-1.34, -7.76, 43.34], [-4.77, -5.18, 41.65], [-4.93, -7.3, 41.58], [-1.48, -7.25, 41.53], [-1.64, -5.4, 41.44], [-3.07, -7.96, 40.85], [-3.21, -9.83, 40.75], [-6.64, -9.88, 40.71], [-6.78, -7.77, 40.63], [-3.35, -5.19, 38.95], [-3.2, -7.3, 38.88], [-6.65, -7.25, 38.84], [-6.5, -5.39, 38.74], [-5.07, -7.97, 38.15], [-4.92, -9.83, 38.06], [-1.5, -9.88, 38.01], [-1.34, -7.75, 37.94], [-4.77, -5.18, 36.26], [-4.93, -7.3, 36.19], [-1.48, -7.25, 36.14], [-1.64, -5.4, 36.04], [-3.07, -7.96, 35.46], [-3.21, -9.83, 35.36], [-6.64, -9.88, 35.32], [-6.78, -7.77, 35.24], [-3.35, -5.2, 33.56], [-3.21, -7.33, 33.49], [-6.65, -7.28, 33.45], [-6.51, -5.4, 33.35], [-5.07, -7.97, 32.78], [-4.92, -9.82, 32.62], [-1.5, -9.89, 32.54], [-1.37, -7.77, 32.61], [-4.76, -5.23, 30.89], [-4.93, -7.34, 30.78], [-1.49, -7.33, 30.8], [-1.6, -5.42, 30.7], [-3.08, -7.98, 30.18], [-3.23, -9.81, 29.84], [-6.59, -9.85, 29.77], [-6.78, -7.76, 30.0]], "largest_force_eV_per_A": 0.052}, "notes_on_the_results": {"warnings": ["LiZnN's bare levels, and so the dipole, are those of its partly filled plane, and may be far from a real surface's. So may the line-up, where the crystals hardly bond.", "The joined cell has rearranged, moving an atom of Zn in LiZnN by 2.3 Å, and another search could end elsewhere.", "Alone, the slab of LiZnN has rearranged, moving an atom of Li by 2.2 Å. Its bare levels are that slab's, and the work is measured against it."]}, "run_times": ["structure search with the learned potential PET-MAD and D3 (274 atoms): 2,014 s on 16 vCPUs (AMD EPYC).", "r²SCAN+rVV10 potentials and edges of a bulk crystal in our DFT code, 2 runs (3 to 16 atoms): 3 to 9 s each on 16 vCPUs (AMD EPYC).", "HSE06 band edges of a bulk crystal in our DFT code, 2 runs (3 to 16 atoms): 5 to 14 s each on 16 vCPUs (AMD EPYC).", "r²SCAN+rVV10 relaxation of a slab in our DFT code, 3 runs (112 to 274 atoms): 70 to 1,027 s each on 16 vCPUs (Intel Xeon).", "r²SCAN+rVV10 single point of a slab in our DFT code, 3 runs (112 to 274 atoms): 68 to 278 s each on 16 vCPUs (AMD EPYC, Intel Xeon)."]}